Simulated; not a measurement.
{"material": "amorphous Si₅₀Ta₃₉Sc₁₁ oxide", "family": "silicate, aluminate and oxynitride glasses", "design": {"Al": 0, "Mg": 0, "Sr": 0, "La": 0, "Y": 0, "Sc": 11, "Ta": 39, "Ti": 0, "nitrogen": 0}, "nominal_atomic_percent": {"Si": 15.92, "Ta": 12.42, "Sc": 3.5, "O": 68.15}, "method": "One small cell of this glass, which a learned potential quenched from the melt. r²SCAN in the DFT code relaxed the atoms without spin, in a cell whose volume the potential had set, and HSE06 was run on the result. A gap lies between a cell's highest filled and lowest empty levels at Γ, so tail and defect states count. The formation energy is from the elements' crystals and O₂ and N₂ molecules, with no correction. The quench is many orders of magnitude faster than any real melt's, and the glass has no hydrogen or pores, so a deposited film may be denser or lighter. This composition may crystallise or unmix when it is really melted.", "check_against_measurements": "None of these values has been checked against measurements.", "atoms_in_the_cell": {"O": 54, "Sc": 2, "Si": 13, "Ta": 10}, "shows_crystalline_order": false, "formation_energy_ev_per_atom": -2.978, "r2scan_gap_ev": 3.852, "hse06_gap_ev": 4.98, "relaxation": {"converged": true, "steps": 10, "energy_change_ev": -0.274, "largest_force_left_ev_per_angstrom": 0.045}, "structure_from_the_learned_potential": {"cubic_cell_side_angstrom": 10.62, "positions_angstrom": {"O": [[5.448, 1.262, 9.228], [8.239, 0.171, 9.013], [2.98, 8.129, 2.605], [9.379, 2.258, 7.709], [6.857, 6.32, 4.848], [0.458, 2.984, 9.572], [8.117, 3.929, 5.189], [1.639, 4.537, 1.268], [0.058, 0.132, 8.4], [2.574, 5.132, 5.068], [2.635, 5.035, 8.385], [1.229, 8.562, 0.003], [5.916, 3.858, 8.865], [8.378, 5.274, 0.411], [2.302, 9.268, 4.909], [0.082, 1.968, 5.036], [3.397, 3.346, 10.284], [5.502, 7.581, 3.054], [5.136, 1.636, 1.348], [0.508, 4.276, 6.578], [1.924, 1.555, 7.444], [6.677, 0.099, 5.828], [8.591, 3.339, 2.224], [0.795, 9.498, 2.625], [10.089, 8.022, 8.68], [0.431, 4.543, 3.787], [4.347, 10.223, 6.385], [9.603, 7.522, 0.58], [7.977, 6.866, 2.522], [7.377, 5.419, 7.295], [9.199, 9.862, 6.048], [2.231, 0.302, 9.867], [8.369, 0.799, 3.988], [3.699, 5.649, 2.677], [2.949, 2.791, 3.099], [8.276, 2.702, 10.369], [4.739, 1.798, 4.711], [7.562, 8.827, 4.217], [0.757, 6.019, 9.874], [2.188, 9.502, 7.574], [7.397, 8.719, 7.739], [4.882, 10.246, 3.703], [9.276, 6.24, 5.686], [4.473, 7.153, 0.658], [5.498, 6.421, 8.963], [1.342, 6.782, 6.651], [0.897, 7.217, 3.975], [7.026, 7.569, 0.164], [2.721, 0.395, 1.913], [3.792, 7.669, 6.529], [5.205, 8.988, 9.487], [4.849, 5.104, 6.802], [10.398, 0.681, 0.442], [6.251, 3.845, 0.891]], "Sc": [[6.038, 10.225, 8.292], [9.028, 2.672, 3.981]], "Si": [[5.195, 0.319, 5.153], [6.979, 7.415, 3.678], [8.214, 6.8, 0.925], [8.013, 10.204, 4.94], [0.141, 7.478, 10.078], [7.86, 3.818, 0.904], [3.111, 9.117, 6.311], [5.946, 5.206, 8.008], [1.725, 8.546, 3.549], [7.854, 5.401, 5.742], [5.54, 7.56, 10.107], [1.71, 0.194, 8.36], [4.193, 7.133, 2.245]], "Ta": [[0.353, 2.463, 6.75], [4.137, 1.244, 2.814], [3.113, 5.881, 6.753], [5.18, 2.771, 10.265], [9.063, 9.4, 7.894], [0.427, 5.862, 5.279], [9.53, 1.612, 9.568], [2.244, 4.478, 3.069], [1.295, 10.248, 0.889], [1.706, 4.339, 9.966]]}}, "structure_relaxed_by_dft": {"cubic_cell_side_angstrom": 10.62, "positions_angstrom": {"O": [[5.493, 1.19, 9.34], [8.257, 0.192, 9.052], [3.004, 8.182, 2.59], [9.345, 2.288, 7.717], [6.867, 6.198, 4.84], [0.522, 2.996, 9.445], [8.195, 3.864, 5.249], [1.624, 4.397, 1.23], [0.047, 0.132, 8.414], [2.592, 5.138, 5.068], [2.597, 4.973, 8.296], [1.237, 8.606, 10.567], [5.838, 3.778, 8.779], [8.405, 5.313, 0.451], [2.278, 9.31, 4.873], [10.616, 1.956, 5.062], [3.398, 3.326, 10.232], [5.505, 7.519, 3.085], [5.148, 1.745, 1.462], [0.501, 4.297, 6.509], [1.897, 1.554, 7.37], [6.644, 0.071, 5.875], [8.503, 3.37, 2.289], [0.813, 9.514, 2.554], [10.065, 7.993, 8.699], [0.475, 4.572, 3.78], [4.308, 10.24, 6.385], [9.639, 7.562, 0.624], [8.005, 6.871, 2.561], [7.425, 5.368, 7.315], [9.156, 9.853, 6.093], [2.255, 0.334, 9.815], [8.294, 0.706, 3.98], [3.633, 5.671, 2.641], [2.92, 2.797, 3.193], [8.38, 2.761, 10.397], [4.76, 1.823, 4.742], [7.517, 8.745, 4.324], [0.788, 6.022, 9.92], [2.159, 9.51, 7.546], [7.38, 8.745, 7.841], [4.888, 10.287, 3.699], [9.278, 6.248, 5.68], [4.492, 7.145, 0.663], [5.596, 6.366, 9.027], [1.347, 6.799, 6.647], [0.911, 7.244, 3.95], [7.052, 7.614, 0.21], [2.744, 0.447, 1.854], [3.777, 7.69, 6.461], [5.167, 8.934, 9.474], [4.886, 5.201, 6.809], [10.451, 0.745, 0.432], [6.276, 3.873, 0.78]], "Sc": [[5.968, 10.182, 8.297], [8.945, 2.573, 3.992]], "Si": [[5.182, 0.334, 5.169], [6.977, 7.349, 3.716], [8.245, 6.835, 0.969], [7.966, 10.149, 4.982], [0.151, 7.489, 10.093], [7.882, 3.858, 0.928], [3.073, 9.133, 6.276], [5.981, 5.18, 8.008], [1.724, 8.573, 3.511], [7.897, 5.343, 5.76], [5.583, 7.536, 10.137], [1.691, 0.228, 8.314], [4.191, 7.144, 2.246]], "Ta": [[0.324, 2.499, 6.737], [4.111, 1.274, 2.856], [3.129, 5.883, 6.695], [5.18, 2.757, 10.253], [9.058, 9.394, 7.932], [0.441, 5.906, 5.278], [9.516, 1.617, 9.522], [2.215, 4.475, 3.017], [1.325, 10.295, 0.828], [1.73, 4.329, 9.906]]}}, "run_times": ["a learned potential's quench at 7 K/ps in LAMMPS, 4 melts to a run, 4 runs (402 atoms): 3,813 to 3,920 s each on 4 vCPUs (AMD EPYC).", "a learned potential's quench of 6 small cells in LAMMPS (79 atoms): 157 s on 4 vCPUs (AMD EPYC).", "r²SCAN relaxation, 6 runs (78 to 81 atoms): 33 to 177 s each on 16 vCPUs (AMD EPYC, Intel Xeon).", "r²SCAN single point, 6 runs (78 to 81 atoms): 5 to 18 s each on 16 vCPUs (AMD EPYC, Intel Xeon).", "HSE06 single point, 6 runs (78 to 81 atoms): 12 to 33 s each on 16 vCPUs (AMD EPYC, Intel Xeon)."]}